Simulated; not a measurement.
{"formula": "Pt3V2S8", "space_group": "Pbam", "property": "effective masses", "method": {"name": "r²SCAN without spin–orbit coupling or phonons, as the bare bands' conductivity masses, averaged over each edge's carriers at 300 K", "program": "The DFT code and BoltzTraP2 26.3.1"}, "notes": ["A carrier's mass is the harmonic mean over directions.", "The distance to the next band is the least at one k-point, among the states within 0.1 eV of the edge.", "Spin–orbit coupling on its heavy atoms can change the masses markedly.", "Coordinates of k are in the reciprocal axes of the conventional cell."], "caution": "Some of these results are doubtful; see the notes after them.", "values": {"electron_mass_mₑ": 0.81, "electron_masses_by_direction_mₑ": {"along c": 0.3, "along b": 5.0, "along a": 7.0}, "electron_density_of_states_mass_mₑ": 1.5, "effective_density_of_conduction_states_at_300_K_per_cm3": 4.8e+19, "conduction_bottom_at": "zone-boundary point k = (0, 0, 0.5)", "distance_to_the_next_conduction_band_eV": 0.0, "hole_mass_mₑ": 1.3, "hole_masses_by_direction_mₑ": {"along c": 0.8, "along a": 1.6, "along b": 2.3}, "hole_density_of_states_mass_mₑ": 1.9, "effective_density_of_valence_states_at_300_K_per_cm3": 6.4e+19, "valence_top_at": "Γ", "distance_to_the_next_valence_band_eV": 0.0}, "structure": {"cell": {"a": 10.292, "b": 14.273, "c": 3.407}, "sites": [["Pt", "2a", 0, 0, 0], ["Pt", "4g", 0.1333, 0.2739, 0], ["V", "4h", 0.2033, 0.8736, 0.5], ["S", "4g", 0.0412, 0.8413, 0], ["S", "4g", 0.2252, 0.9925, 0], ["S", "4h", 0.0691, 0.3757, 0.5], ["S", "4h", 0.2383, 0.7112, 0.5]], "relaxed_in": "r²SCAN", "starting_structure": "a guess, made by putting other elements into another crystal's structure, and relaxing or resizing it with learned potentials"}, "ground_state": {"method": "r²SCAN", "program": "dft", "energy_above_hull_meV_per_atom": 50, "magnetic_order": "none"}, "notes_on_the_results": {"notes": ["The gap of these bands, 0.31 eV, is well under HSE06's with spin–orbit coupling, 0.76, so a light band's mass is probably too light.", "The remaining notes are on the crystal's structure and ground state.", "In r²SCAN, a gap as narrow as this crystal's is often half the real one, or less."], "on_the_method": {"known_error": "These bands' gap is far from HSE06's, which our tests don't cover, and a light band's mass can then be off by a factor of two or more."}}, "run_times": {"this_property": ["r²SCAN single point with band energies, 6 runs (26 atoms, 60 k-points): from 12 s (bands at 30 k-points) to 2.2 min (bands at 320 k-points) on 16 vCPUs, summing to 5.2 min.", "r²SCAN single point with band energies (26 atoms, 60 k-points, bands at 1 k-point): 21 s on 4 vCPUs (AMD EPYC).", "BoltzTraP2, band interpolation and Boltzmann transport (26 atoms, 7 bands, 629 irreducible k-points): 12 s on 4 vCPUs (AMD EPYC).", "Together these used 86 vCPU-minutes."]}}